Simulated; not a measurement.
{"material": "amorphous Mg₅₇Si₂₉Al₁₄ oxide", "family": "silicate, aluminate and oxynitride glasses", "design": {"Al": 14, "Mg": 57, "Sr": 0, "La": 0, "Y": 0, "Sc": 0, "Ta": 0, "Ti": 0, "nitrogen": 0}, "nominal_atomic_percent": {"Mg": 24.15, "Si": 12.29, "Al": 5.93, "O": 57.63}, "method": "One small cell of this glass, which a learned potential quenched from the melt. r²SCAN in the DFT code relaxed the atoms without spin, in a cell whose volume the potential had set, and HSE06 was run on the result. A gap lies between a cell's highest filled and lowest empty levels at Γ, so tail and defect states count. The formation energy is from the elements' crystals and O₂ and N₂ molecules, with no correction. The quench is many orders of magnitude faster than any real melt's, and the glass has no hydrogen or pores, so a deposited film may be denser or lighter. This composition may crystallise or unmix when it is really melted.", "check_against_measurements": "None of these values has been checked against measurements.", "atoms_in_the_cell": {"Al": 4, "Mg": 19, "O": 45, "Si": 10}, "shows_crystalline_order": false, "formation_energy_ev_per_atom": -2.94, "r2scan_gap_ev": 3.995, "hse06_gap_ev": 5.056, "relaxation": {"converged": true, "steps": 4, "energy_change_ev": -0.047, "largest_force_left_ev_per_angstrom": 0.04}, "structure_from_the_learned_potential": {"cubic_cell_side_angstrom": 9.803, "positions_angstrom": {"Al": [[1.854, 7.91, 2.293], [6.076, 9.085, 1.389], [2.479, 8.411, 5.401], [4.038, 0.264, 3.63]], "Mg": [[1.229, 2.211, 3.04], [5.849, 2.351, 5.683], [2.444, 3.302, 5.477], [4.579, 7.494, 8.9], [1.228, 1.221, 7.039], [7.407, 8.195, 8.939], [8.128, 6.13, 4.477], [4.919, 2.708, 2.633], [6.007, 5.632, 7.089], [7.545, 0.707, 3.947], [9.588, 5.245, 6.828], [0.719, 5.277, 0.33], [0.742, 8.528, 9.227], [3.3, 0.311, 0.254], [3.801, 3.998, 9.611], [6.115, 8.429, 5.947], [8.424, 2.866, 1.727], [7.919, 1.257, 7.586], [6.416, 5.756, 1.559]], "O": [[3.211, 1.687, 6.695], [3.893, 9.298, 8.299], [0.32, 2.068, 1.212], [2.222, 8.51, 0.724], [1.744, 4.673, 6.741], [4.09, 9.289, 5.625], [1.872, 6.092, 1.984], [0.707, 2.299, 5.452], [4.495, 2.055, 9.716], [7.8, 4.934, 7.706], [8.888, 4.452, 5.11], [1.031, 6.447, 8.505], [8.897, 7.93, 0.454], [0.216, 8.266, 2.842], [1.747, 3.638, 9.544], [5.082, 4.207, 5.718], [9.604, 2.243, 8.224], [3.765, 4.193, 1.768], [9.215, 6.982, 5.941], [7.816, 2.118, 5.798], [2.713, 7.107, 6.474], [7.98, 6.558, 2.581], [6.576, 2.287, 1.53], [8.888, 2.237, 3.496], [6.12, 7.496, 7.649], [5.999, 4.792, 9.638], [6.164, 6.473, 5.087], [3.814, 5.771, 3.864], [2.784, 8.595, 3.668], [0.95, 9.209, 5.967], [5.905, 7.511, 0.659], [5.591, 1.228, 4.068], [7.517, 9.156, 2.43], [4.581, 9.733, 1.936], [3.668, 5.716, 8.458], [6.57, 0.219, 9.708], [7.942, 9.131, 5.328], [3.074, 1.699, 3.426], [8.576, 4.419, 0.451], [8.884, 9.085, 7.752], [7.025, 2.617, 8.808], [1.845, 4.029, 3.643], [5.81, 0.847, 6.99], [1.645, 0.859, 9.052], [6.057, 4.537, 3.217]], "Si": [[5.26, 5.249, 4.437], [4.231, 0.452, 7.038], [2.316, 5.967, 7.538], [6.071, 1.778, 0.075], [0.861, 2.254, 9.483], [9.042, 2.863, 5.019], [8.641, 7.962, 2.076], [2.803, 4.99, 2.795], [9.216, 8.569, 6.197], [7.423, 4.225, 9.099]]}}, "structure_relaxed_by_dft": {"cubic_cell_side_angstrom": 9.803, "positions_angstrom": {"Al": [[1.842, 7.909, 2.283], [6.045, 9.091, 1.388], [2.487, 8.404, 5.397], [4.036, 0.286, 3.644]], "Mg": [[1.236, 2.202, 3.053], [5.869, 2.34, 5.69], [2.44, 3.316, 5.455], [4.562, 7.494, 8.891], [1.25, 1.234, 7.042], [7.404, 8.195, 8.935], [8.138, 6.13, 4.464], [4.917, 2.706, 2.638], [6.007, 5.634, 7.1], [7.546, 0.694, 3.924], [9.59, 5.243, 6.816], [0.734, 5.278, 0.314], [0.739, 8.522, 9.222], [3.294, 0.306, 0.235], [3.784, 3.988, 9.629], [6.115, 8.436, 5.958], [8.429, 2.857, 1.731], [7.951, 1.271, 7.614], [6.377, 5.773, 1.575]], "O": [[3.222, 1.695, 6.698], [3.883, 9.297, 8.286], [0.324, 2.047, 1.219], [2.217, 8.511, 0.72], [1.747, 4.675, 6.73], [4.088, 9.297, 5.612], [1.882, 6.099, 1.989], [0.709, 2.295, 5.447], [4.497, 2.056, 9.705], [7.806, 4.94, 7.717], [8.895, 4.45, 5.097], [1.054, 6.45, 8.493], [8.886, 7.914, 0.442], [0.199, 8.26, 2.824], [1.748, 3.633, 9.556], [5.1, 4.2, 5.726], [9.616, 2.253, 8.228], [3.763, 4.193, 1.781], [9.209, 6.986, 5.949], [7.831, 2.127, 5.825], [2.731, 7.097, 6.464], [7.959, 6.567, 2.57], [6.573, 2.281, 1.536], [8.877, 2.229, 3.508], [6.112, 7.494, 7.654], [6.02, 4.803, 9.655], [6.166, 6.466, 5.092], [3.806, 5.742, 3.897], [2.766, 8.592, 3.659], [0.954, 9.202, 5.976], [5.868, 7.52, 0.667], [5.61, 1.228, 4.071], [7.501, 9.151, 2.406], [4.568, 9.767, 1.942], [3.682, 5.699, 8.436], [6.552, 0.218, 9.706], [7.943, 9.126, 5.311], [3.089, 1.734, 3.46], [8.604, 4.396, 0.445], [8.881, 9.106, 7.743], [7.03, 2.62, 8.805], [1.816, 4.036, 3.64], [5.811, 0.815, 6.975], [1.655, 0.875, 9.05], [6.05, 4.534, 3.224]], "Si": [[5.27, 5.241, 4.448], [4.227, 0.456, 7.035], [2.33, 5.954, 7.528], [6.073, 1.784, 0.079], [0.862, 2.249, 9.492], [9.044, 2.858, 5.024], [8.626, 7.961, 2.056], [2.793, 4.989, 2.803], [9.211, 8.575, 6.194], [7.435, 4.233, 9.111]]}}, "run_times": ["a learned potential's quench at 7 K/ps in LAMMPS, 4 melts to a run, 4 runs (399 to 401 atoms): 4,291 to 7,283 s each on 4 vCPUs (AMD EPYC).", "a learned potential's quench of 6 small cells in LAMMPS (78 atoms): 343 s on 4 vCPUs (AMD EPYC).", "r²SCAN relaxation, 6 runs (78 to 80 atoms): 10 to 43 s each on 16 vCPUs (AMD EPYC).", "r²SCAN single point, 6 runs (78 to 80 atoms): 7 to 17 s each on 16 vCPUs (AMD EPYC).", "HSE06 single point, 6 runs (78 to 80 atoms): 17 to 48 s each on 16 vCPUs (AMD EPYC, Intel Xeon)."]}